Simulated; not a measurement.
{"formula": "Cs3Sc(AsO4)2", "space_group": "P-3m1", "property": "Bader charges", "method": {"name": "r²SCAN, with Bader's analysis of the density", "program": "our DFT code", "known_error": "In our tests on over 100 crystals, our DFT code's and VASP's mean charges of an element differed by 0.01 e in the median, and by about 0.3 e at most, in perchlorates, where our DFT code's match a calculation with all the electrons."}, "notes": ["A Bader charge is not an oxidation state: in a salt it's usually smaller, and in an alloy it also counts how the atoms share the space.", "Our own script averages the atoms' charges, and gives any maximum of the density on a bond between two like atoms of a non-metal or metalloid to those atoms.", "The remaining notes are on the crystal's structure and ground state.", "The gap in r²SCAN is typically 20 to 30% too narrow, by our tests."], "structure": {"cell": {"a": 5.802, "c": 8.602}, "sites": [["Cs", "1a", 0, 0, 0], ["Cs", "2d", "1/3", "2/3", 0.2344], ["Sc", "1b", 0, 0, 0.5], ["As", "2d", "1/3", "2/3", 0.7013], ["O", "2d", "1/3", "2/3", 0.8956], ["O", "6i", 0.1729, 0.8271, 0.6394]], "relaxed_in": "r²SCAN", "starting_structure": "a guess, made by putting other elements into another crystal's structure, and relaxing or resizing it with learned potentials"}, "values": {"mean_charges_e": {"Cs": 0.87, "Sc": 2.21, "As": 2.8, "O": -1.3}, "mean_basin_volumes_Å3": {"Cs": 32.2, "Sc": 8.5, "As": 7.4, "O": 16.3}}, "ground_state": {"method": "r²SCAN", "program": "our DFT code", "energy_above_hull_meV_per_atom": 0, "magnetic_order": "none"}, "run_times": {"this_property": ["Our DFT code, r²SCAN single point with Bader charges (14 atoms, 240 k-points): 23 s on 4 vCPUs (Intel Xeon)."]}}